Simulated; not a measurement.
{"title": "Diffusion of Ru through ZrC, as an interstitial", "series": ["Guests in ZrC, between the sites", "Ru in conducting carbides, between the sites"], "method": "Plane-wave PAW DFT in our DFT code, in a neutral periodic cell of the ideal crystal, of fixed size, at 0 K, with no zero-point energy or spin–orbit coupling. The learned potential PET-OMat-S 1.0 proposed starting structures, and gives none of the values. r²SCAN relaxed them with quicker settings: a 2×2×2 k-mesh, a smearing of 0.2 eV, coarser grids, larger cores for a host's late metals, and plane waves that fade out around 390 eV. r²SCAN's energies are single points at those structures, on a 5×5×5 mesh (interpolated from a coarser one) with that cutoff at 450 eV and a search for lower electronic and magnetic states, and are extrapolated from a smearing of 0.1 eV to none. PBEsol, RPBE and optB86b-vdW gave single points on the coarse mesh, with spin only where r²SCAN has moments and with those structures stretched to each one's own lattice, and take r²SCAN's correction for the mesh. HSE06 did likewise at r²SCAN's lattice, for r²SCAN's lowest form and highest saddle alone, though a hybrid on so coarse a mesh is unreliable in a conductor.", "search": "The potential found 10 forms and tried 52 paths between them. r²SCAN then made 12 relaxations, screened the saddles that could matter by single points, and made 2 climbing-image elastic bands, from bent starts. No saddle's vibrations were calculated. The search lets the guest push out a host atom that stays near, but adds no other defect to the ideal crystal. This is diffusion through the perfect lattice, while in a real film grain boundaries are often much faster.", "definitions": "The migration barrier is the highest saddle of the lowest path found on which the guest can travel without end, over the defect's lowest form. The highest saddle over the guest's own element is the solution energy plus the barrier. The guest comes from hexagonal close-packed Ru. The host's formation energy takes its carbon from diamond. A relaxation volume is by how much the defect would swell a free crystal, and directions are on the conventional cell's three axes.", "known_errors": "Interstitials' barriers in compounds haven't been checked against measurements. In tests, a final mesh 1.6 times as dense moved 9 barriers by 0.01 eV on average (0.4% of their size, and 0.03 eV at most), and 21 vacancies' formation energies by 0.03 eV on average (1.4% of their size, and 0.13 eV at most). Cells of twice the size moved 14 barriers by 0.09 eV on average (3.0% of their size, and 0.39 eV at most), and 12 vacancies' formation energies by 0.07 eV on average (2.3% of their size, and 0.29 eV at most). VASP in our DFT code's place moved 7 barriers by 0.01 eV on average (0.3% of their size, and 0.02 eV at most), and 4 vacancies' formation energies by 0.01 eV on average (0.3% of their size, and 0.02 eV at most). The search can miss a lower path or form. Of 53 routes that a test searched again, twice as hard and with other potentials, 4 ended with a saddle or a resting form over 0.1 eV lower, and 2 with one that much higher, by up to 23% of the barrier. ", "host": {"name": "ZrC", "structure": "rock salt", "space_group": "Fm-3m (225)", "r²SCAN lattice constants, Å": [4.712, 4.712, 4.712], "r²SCAN bulk modulus, GPa": 230, "supercell": "128 sites, at least 13.33 Å from their images", "formation energy, eV per atom": {"r²SCAN": -1.06, "PBEsol": -0.93, "RPBE": -0.92, "optB86b-vdW": -0.99}, "r²SCAN mean Bader charges, e": {"Zr": 2.0, "C": -2.0}, "r²SCAN chemical potentials, in eV from the pure elements'": {"Zr-rich (where C vacancies cost nothing)": {"Zr": -0.98, "C": -1.14}, "C-rich": {"Zr": -2.13, "C": 0.0}}}, "values": {"migration barrier, eV": {"r²SCAN": 0.86, "PBEsol": 0.71, "RPBE": 0.76, "optB86b-vdW": 0.73, "HSE06": 0.93}, "solution energy, eV": {"r²SCAN": 7.47, "PBEsol": 7.69, "RPBE": 7.31, "optB86b-vdW": 7.65}, "highest saddle over the guest's own element, eV": {"r²SCAN": 8.33, "PBEsol": 8.4, "RPBE": 8.06, "optB86b-vdW": 8.38}, "directions": "That barrier is for travel in all three dimensions.", "agreement": "r²SCAN, PBEsol, RPBE and optB86b-vdW put the migration barrier from 0.71 to 0.86 eV, a spread of 17% of r²SCAN's value."}, "rates": {"about": "Each is log₁₀ of a rate in s⁻¹, as ν exp(−E/kT) with that functional's energy. ν is 3.7 THz, the frequency in a sine-shaped well of the limiting hop's r²SCAN height, length and mass. That leaves out the entropy and the number of equivalent hops, which can add two or more decades, and an error of 0.1 eV is 0.75 decades at 400 °C.", "one interstitial's passages over the highest saddle": {"100 °C": {"r²SCAN": 1.0, "PBEsol": 3.0, "RPBE": 2.4, "optB86b-vdW": 2.7}, "400 °C": {"r²SCAN": 6.2, "PBEsol": 7.2, "RPBE": 6.9, "optB86b-vdW": 7.1}, "800 °C": {"r²SCAN": 8.5, "PBEsol": 9.2, "RPBE": 9.0, "optB86b-vdW": 9.1}}}, "the lowest form, in r²SCAN": {"form": "The guest lies off the sites, 1.26 Å from the nearest. Empty or shared site: Zr (1.3 Å from the guest). An atom of Zr (2.2 Å from the guest) lies off the sites, 2.13 Å from an atom of C.", "guest's nearest atoms' distances, Å": {"C": [1.96, 1.97, 1.97], "Zr": [2.17]}, "guest's Bader charge, e": 0.09, "guest's Bader volume, Å³": 13.5, "guest's moment, μB": 0.0, "relaxation volume, Å³": 23.8, "atoms around the guest (x y z from it, Å)": "C -0.67 1.72 -0.67; C -0.67 -0.67 1.72; C 1.72 -0.67 -0.67; Zr -1.25 -1.25 -1.25; Zr 1.78 1.78 -0.74; Zr -0.74 1.78 1.78; Zr 1.78 -0.74 1.78; C 1.69 1.69 1.69; C -0.74 -0.75 -3.26; C -3.26 -0.74 -0.74; C -0.74 -3.26 -0.74"}, "the highest saddle, in r²SCAN": {"on a hop in which": "the guest moves 1.46 Å and an atom of Zr moves 1.05 Å", "guest's nearest atoms' distances, Å": {"C": [1.94, 1.95, 2.48, 2.48], "Zr": [2.15, 2.43]}, "guest's Bader charge, e": 0.03, "guest's Bader volume, Å³": 13.7, "guest's moment, μB": 0.0, "relaxation volume, Å³": 23.0, "atoms around the guest (x y z from it, Å)": "C 1.73 0.89 0.00; C -0.89 -1.73 0.00; Zr -1.53 1.51 0.00; Zr 1.71 -1.72 0.00; C -0.86 0.85 2.17; C -0.85 0.85 -2.17; Zr 1.52 0.87 -2.35; Zr 1.52 0.87 2.35; Zr -0.88 -1.53 2.34; Zr -0.88 -1.53 -2.35; C 1.53 -1.54 2.36; C 1.53 -1.54 -2.36"}, "path": {"about": "Energies here are r²SCAN's with the quicker settings, over form A, which is the lowest with the final ones. These hops can be repeated without end, and each round advances the guest by 1.67 Å along [1 0 1] on average.", "forms": {"A": {"energy, eV": 0.0, "form": "The guest lies off the sites, 1.26 Å from the nearest. Empty or shared site: Zr (1.3 Å from the guest). An atom of Zr (2.2 Å from the guest) lies off the sites, 2.13 Å from an atom of C."}, "B": {"energy, eV": 0.02, "form": "The guest lies off the sites, 1.43 Å from the nearest."}}, "hops": [{"from": "A", "to": "B", "in which": "the guest moves 0.8 Å", "top, eV": 0.3}, {"from": "B", "to": "A", "in which": "the guest moves 0.8 Å", "top, eV": 0.3}, {"from": "A", "to": "A", "in which": "the guest moves 1.46 Å and an atom of Zr moves 1.05 Å", "top, eV": 0.86}]}, "run_times": ["r²SCAN relaxation of the perfect supercell, in our DFT code (128 atoms): 56 s on 16 vCPUs (AMD EPYC).", "r²SCAN single points at the full cutoff, on the fine mesh with a search for lower electronic states, and on the coarse mesh, in our DFT code, 4 runs (128 to 129 atoms): 455 to 1,518 s each on 16 vCPUs (AMD EPYC, Intel Xeon).", "single points in PBEsol, RPBE, optB86b-vdW, in our DFT code, 2 runs (128 to 129 atoms): 121 to 482 s each on 8 vCPUs (AMD EPYC, Intel Xeon).", "relaxations of a reference crystal or molecule in each functional, in our DFT code, 8 runs (2 to 8 atoms): 5 to 15 s each on 8 vCPUs (AMD EPYC).", "a search for forms and paths with the learned potential PET-OMat-S 1.0, which only proposes structures (129 atoms): 700 s on 8 vCPUs (AMD EPYC).", "a stretch of the search for the lowest path, which is many r²SCAN relaxations and elastic bands, in our DFT code (129 atoms): 2,848 s on 16 vCPUs (Intel Xeon).", "single points in HSE06, in our DFT code (129 atoms): 45 s on one H200."]}